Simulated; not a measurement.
{"material": "Cmcm BaPdS₂(010) on P2₁2₁2₁ BaSiO₃(001)", "family": "junctions of semiconductors and insulators", "design": {"substrate": "BaSiO3", "film": "BaPdS2", "fit": 1}, "method": "One abrupt interface between two stoichiometric slabs in vacuum, at 0 K, with the film strained to the substrate. Indices are on the axes of each space group's standard setting. Each crystal was relaxed beforehand in r²SCAN+rVV10 in VASP. The learned potential PET-MAD ranked its faces and endings, and with D3 chose the arrangement, and but for magnetic metals and some other magnets set the film's thinning and inner displacements and each slab's far face, which DFT holds as they are. r²SCAN+rVV10 in our DFT code (PAW, 480 eV, dipole correction) relaxed up to 6 Å on each side of the interface, and the same atoms of each slab alone, for up to three pairs of endings. The values are those of the pair with the highest work of separation less the cost of its two cuts, which is the potential's less what the bare slabs gain in DFT. Band edges are those of the unstrained bulk crystals in HSE06, plus any spin–orbit shift from r²SCAN in VASP, lined up by the atoms' potentials in each slab's middle, and followed to the interface along any field there.", "check_against_measurements": {"summary": "The valence offsets were compared with published measurements on 103 pairs, whatever face was measured, and the conduction offsets on 40, many of them derived from measured gaps. They were 0.91 and 0.93 eV off (root mean square). Half of the valence offsets were within 0.38 eV, but 19 missed by over 1 eV, and the worst by 3.9 eV. Sorted afterwards, those with a face that is said to be made neutral by a partly filled plane, or with a warning of a field, did no better than predicting no change, and those with a gap of over 6 eV were about 1.2 eV off. The work and the dipole are unchecked. About a fifth of the library was added after this comparison: most of its magnets, ordered alloys and semimetals, every crystal of over 24 atoms, and those with Pr, Nd or a noble gas.", "properties": {"valence offset": {"bar": "missed, with a mean error in a change of 0.92 eV, against a bar of 0.35 and 1.76 for predicting no change", "least_change_taken_as_resolved": "0.95 eV"}, "conduction offset": {"bar": "missed, with a mean error in a change of 0.70 eV, against a bar of 0.35 and 1.42 for predicting no change", "least_change_taken_as_resolved": "0.95 eV"}}}, "warnings": ["Nothing tests how far the two crystals would react in time, or whether this interface could be grown. Other faces, endings or oxygen contents can give very different values."], "substrate": {"formula": "BaSiO3", "space_group": "P2_12_12_1", "lattice_lengths_A": [4.569, 5.577, 12.419], "face": "(001)", "cells_in_the_ending": 1, "outer_planes_before_relaxing": "O, Ba at 0.3 Å, SiO at 1.0 Å, O at 1.5 Å", "on_the_relaxed_bare_face": "each element's outermost atom lies at a depth of 0.0 Å for O, 0.3 Å for Ba and 1.1 Å for Si", "hse06_gap_eV": 6.46, "r2scan_rvv10_gap_without_spin_orbit_coupling_eV": 5.34, "spin_orbit_coupling_included": true, "bare_ionisation_energy_eV": 6.37, "bare_electron_affinity_eV": -0.09}, "film": {"formula": "BaPdS2", "space_group": "Cmcm", "lattice_lengths_A": [6.777, 10.667, 5.605], "face": "(010)", "cells_in_the_ending": 1, "outer_planes_before_relaxing": "Ba, S₂ at 0.6 Å, Pd₂ at 1.6 Å, S₂ at 2.6 Å", "on_the_relaxed_bare_face": "each element's outermost atom lies at a depth of 0.0 Å for Ba, 0.4 Å for S and 1.4 Å for Pd", "note": "The lattice lengths are the unstrained crystal's, and the bare levels the strained film's.", "hse06_gap_eV": 1.2, "r2scan_rvv10_gap_without_spin_orbit_coupling_eV": 0.33, "spin_orbit_coupling_included": true, "bare_ionisation_energy_eV": 4.17, "bare_electron_affinity_eV": 2.97}, "fit": "2 cells of BaPdS₂(010) on 3 of BaSiO₃(001), with [001] along [010], in 76.4 Å² and 170 atoms; the film is strained by +1.1% and −0.5% in the plane and −0.1% along its normal", "values": {"valence_offset_eV": 2.42, "conduction_offset_eV": -2.84, "work_of_separation_J_per_m2": 0.81, "shortest_distance_across_A": 2.56, "interface_dipole_eV": 0.23, "alignment": "straddling (type I), with the lower conduction edge in BaPdS₂ and the higher valence edge in BaPdS₂"}, "standard_errors": {}, "definitions": {"valence_offset_eV": "The film's valence edge less the substrate's.", "conduction_offset_eV": "The film's conduction edge less the substrate's.", "work_of_separation_J_per_m2": "The energy to part the interface into two relaxed slabs, with the film still strained.", "shortest_distance_across_A": "The shortest distance between an atom of the substrate and one of the film.", "interface_dipole_eV": "How far joining raises the film's levels against the substrate's, from where a common vacuum level puts them."}, "search": ["the learned potential PET-MAD, with D3's dispersion, relaxed 32 placings, and has a work of separation of 0.85 J/m² for this one", "BaSiO₃ ends, before relaxing and in one cell of its face, in O, Ba at 0.3 Å, SiO at 1.0 Å, O at 1.5 Å", "BaPdS₂ ends, before relaxing and in one cell of its face, in Ba, S₂ at 0.6 Å, Pd₂ at 1.6 Å, S₂ at 2.6 Å"], "other_endings": [], "bonding": "shortest distance across 2.56 Å (Ba–O, the film's atom first); contacts within 1.17 times their covalent radii and 0.7 Å of both atoms' shortest: Ba–O 2.6 per nm² at 2.56–2.57 Å, S–Ba 5.2 per nm² at 3.25–3.36 Å", "structure": {"cell_A": [[0.0, 5.577, 0.0], [-13.708, 0.0, 0.0], [0.0, 0.0, 57.6]], "symbols": "O Ba O Si O O Si O Ba O O Ba O Si O O Si O Ba O O Ba O Si O O Si O Ba O O Ba O Si O O Si O Ba O O Ba O Si O O Si O Ba O O Ba O Si O O Si O Ba O O Ba O Si O O Si O Ba O O Ba O Si O O Si O Ba O O Ba O Si O O Si O Ba O Ba S S Pd Pd S S Ba Ba S S Pd Pd S S Ba Ba S S Pd Pd S S Ba Ba S S Pd Pd S S Ba Ba S S Pd Pd S S Ba Ba S S Pd Pd S S Ba Ba S S Pd Pd S S Ba Ba S S Pd Pd S S Ba Ba S S Pd Pd S S Ba Ba S S Pd Pd S S Ba", "substrate_atoms": 90, "positions_from_the_learned_potential_A": [[-5.67, 2.27, 7.26], [-7.88, 3.79, 7.55], [-5.67, 5.15, 8.04], [-5.37, 1.13, 8.31], [-8.3, 1.17, 8.7], [-6.01, 1.52, 9.82], [-7.64, 1.66, 10.14], [-7.93, 3.23, 10.33], [-5.59, 4.53, 11.0], [-7.98, 0.66, 11.35], [-5.73, 3.43, 13.38], [-8.08, 1.76, 13.7], [-5.74, 0.45, 14.29], [-6.04, 4.47, 14.56], [-7.66, 4.36, 14.92], [-5.38, 4.01, 16.01], [-8.33, 3.89, 16.38], [-8.03, 2.34, 16.65], [-5.8, 1.03, 17.23], [-8.01, 4.94, 17.56], [-5.71, 2.12, 19.59], [-7.91, 3.79, 19.94], [-5.68, 5.11, 20.51], [-5.35, 1.08, 20.74], [-8.31, 1.17, 21.22], [-5.98, 1.57, 22.22], [-7.6, 1.67, 22.63], [-7.91, 3.22, 22.88], [-5.46, 4.49, 23.35], [-7.83, 0.66, 23.85], [-1.1, 2.27, 7.26], [-3.31, 3.79, 7.55], [-1.1, 5.15, 8.04], [-0.8, 1.13, 8.31], [-3.73, 1.17, 8.7], [-1.44, 1.52, 9.82], [-3.07, 1.66, 10.14], [-3.36, 3.23, 10.33], [-1.02, 4.53, 11.0], [-3.41, 0.66, 11.35], [-1.16, 3.43, 13.38], [-3.52, 1.76, 13.7], [-1.17, 0.45, 14.29], [-1.47, 4.47, 14.56], [-3.09, 4.36, 14.92], [-0.81, 4.01, 16.01], [-3.76, 3.89, 16.38], [-3.46, 2.34, 16.65], [-1.23, 1.03, 17.23], [-3.44, 4.94, 17.56], [-1.05, 2.12, 19.6], [-3.32, 3.79, 19.87], [-1.07, 5.11, 20.53], [-0.75, 1.09, 20.77], [-3.72, 1.17, 21.04], [-1.44, 1.56, 22.22], [-3.08, 1.62, 22.52], [-3.38, 3.18, 22.69], [-1.16, 4.46, 23.3], [-3.4, 0.54, 23.64], [-10.24, 2.27, 7.26], [-12.45, 3.79, 7.55], [-10.24, 5.15, 8.04], [-9.94, 1.13, 8.31], [-12.87, 1.17, 8.7], [-10.58, 1.52, 9.82], [-12.21, 1.66, 10.14], [-12.5, 3.23, 10.33], [-10.16, 4.53, 11.0], [-12.55, 0.66, 11.35], [-10.3, 3.43, 13.38], [-12.65, 1.76, 13.7], [-10.31, 0.45, 14.29], [-10.61, 4.47, 14.56], [-12.23, 4.36, 14.92], [-9.95, 4.01, 16.01], [-12.89, 3.89, 16.38], [-12.59, 2.34, 16.65], [-10.37, 1.03, 17.23], [-12.58, 4.94, 17.56], [-10.26, 2.05, 19.68], [-12.42, 3.79, 19.93], [-10.22, 5.05, 20.65], [-9.94, 1.04, 20.88], [-12.85, 1.19, 21.17], [-10.6, 1.49, 22.35], [-12.23, 1.66, 22.65], [-12.51, 3.22, 22.86], [-10.16, 4.5, 23.66], [-12.65, 0.66, 23.82], [-6.84, 4.14, 50.34], [-5.03, 1.35, 50.01], [-8.64, 1.35, 50.01], [-3.41, 5.53, 48.97], [-3.41, 2.74, 48.97], [-8.64, 4.14, 47.9], [-5.04, 4.14, 47.9], [-6.84, 1.34, 47.31], [-3.41, 4.14, 45.21], [-8.47, 1.33, 44.62], [-5.21, 1.37, 44.62], [-6.84, 5.53, 43.6], [-6.84, 2.74, 43.59], [-5.21, 4.16, 42.57], [-8.47, 4.13, 42.57], [-3.41, 1.35, 41.99], [-6.84, 4.14, 39.88], [-5.04, 1.33, 39.29], [-8.64, 1.37, 39.29], [-3.41, 5.53, 38.27], [-3.41, 2.74, 38.27], [-8.64, 4.16, 37.25], [-5.04, 4.13, 37.25], [-6.84, 1.35, 36.66], [-3.41, 4.14, 34.55], [-8.47, 1.33, 33.97], [-5.21, 1.37, 33.97], [-6.84, 5.53, 32.95], [-6.84, 2.74, 32.94], [-5.21, 4.16, 31.92], [-8.47, 4.13, 31.92], [-3.41, 1.35, 31.33], [-6.8, 4.15, 29.22], [-5.01, 1.34, 28.63], [-8.64, 1.35, 28.71], [-3.41, 5.53, 27.55], [-3.41, 2.74, 27.56], [-8.68, 4.14, 26.59], [-5.06, 4.14, 26.54], [-6.98, 1.42, 26.15], [-13.69, 4.14, 50.34], [-11.88, 1.35, 50.01], [-1.79, 1.35, 50.01], [-10.26, 5.53, 48.97], [-10.26, 2.74, 48.97], [-1.78, 4.14, 47.9], [-11.89, 4.14, 47.9], [-13.7, 1.34, 47.31], [-10.27, 4.14, 45.21], [-1.61, 1.33, 44.62], [-12.07, 1.37, 44.62], [-13.7, 5.53, 43.6], [-13.69, 2.74, 43.59], [-12.07, 4.16, 42.57], [-1.61, 4.13, 42.57], [-10.27, 1.35, 41.99], [-13.69, 4.14, 39.88], [-11.89, 1.33, 39.29], [-1.79, 1.37, 39.29], [-10.27, 5.53, 38.27], [-10.27, 2.74, 38.27], [-1.79, 4.16, 37.25], [-11.89, 4.13, 37.25], [-13.7, 1.35, 36.66], [-10.27, 4.14, 34.55], [-1.61, 1.33, 33.97], [-12.07, 1.37, 33.97], [-13.7, 5.53, 32.95], [-13.69, 2.74, 32.94], [-12.07, 4.16, 31.92], [-1.61, 4.13, 31.92], [-10.27, 1.35, 31.33], [-0.02, 4.15, 29.2], [-11.9, 1.35, 28.69], [-1.8, 1.35, 28.62], [-10.26, 5.53, 27.66], [-10.26, 2.74, 27.65], [-1.77, 4.14, 26.51], [-11.83, 4.14, 26.56], [-13.55, 1.43, 26.09]], "relaxed_positions_A": [[-5.67, 2.27, 7.26], [-7.88, 3.79, 7.55], [-5.67, 5.15, 8.04], [-5.37, 1.13, 8.31], [-8.3, 1.17, 8.7], [-6.01, 1.52, 9.82], [-7.64, 1.66, 10.14], [-7.93, 3.23, 10.33], [-5.59, 4.53, 11.0], [-7.98, 0.66, 11.35], [-5.73, 3.43, 13.38], [-8.08, 1.76, 13.7], [-5.74, 0.45, 14.29], [-6.04, 4.47, 14.56], [-7.66, 4.36, 14.92], [-5.38, 4.01, 16.01], [-8.33, 3.89, 16.38], [-8.03, 2.34, 16.65], [-5.8, 1.03, 17.23], [-8.01, 4.94, 17.56], [-5.7, 2.14, 19.58], [-7.91, 3.79, 19.94], [-5.67, 5.11, 20.49], [-5.35, 1.09, 20.73], [-8.31, 1.17, 21.21], [-5.98, 1.57, 22.2], [-7.6, 1.67, 22.63], [-7.9, 3.22, 22.88], [-5.47, 4.49, 23.34], [-7.82, 0.65, 23.84], [-1.1, 2.27, 7.26], [-3.31, 3.79, 7.55], [-1.1, 5.15, 8.04], [-0.8, 1.13, 8.31], [-3.73, 1.17, 8.7], [-1.44, 1.52, 9.82], [-3.07, 1.66, 10.14], [-3.36, 3.23, 10.33], [-1.02, 4.53, 11.0], [-3.41, 0.66, 11.35], [-1.16, 3.43, 13.38], [-3.52, 1.76, 13.7], [-1.17, 0.45, 14.29], [-1.47, 4.47, 14.56], [-3.09, 4.36, 14.92], [-0.81, 4.01, 16.01], [-3.76, 3.89, 16.38], [-3.46, 2.34, 16.65], [-1.23, 1.03, 17.23], [-3.44, 4.94, 17.56], [-1.04, 2.13, 19.59], [-3.31, 3.79, 19.87], [-1.08, 5.11, 20.51], [-0.75, 1.09, 20.76], [-3.72, 1.18, 21.02], [-1.44, 1.55, 22.21], [-3.08, 1.63, 22.51], [-3.37, 3.2, 22.67], [-1.16, 4.47, 23.3], [-3.41, 0.55, 23.63], [-10.24, 2.27, 7.26], [-12.45, 3.79, 7.55], [-10.24, 5.15, 8.04], [-9.94, 1.13, 8.31], [-12.87, 1.17, 8.7], [-10.58, 1.52, 9.82], [-12.21, 1.66, 10.14], [-12.5, 3.23, 10.33], [-10.16, 4.53, 11.0], [-12.55, 0.66, 11.35], [-10.3, 3.43, 13.38], [-12.65, 1.76, 13.7], [-10.31, 0.45, 14.29], [-10.61, 4.47, 14.56], [-12.23, 4.36, 14.92], [-9.95, 4.01, 16.01], [-12.89, 3.89, 16.38], [-12.59, 2.34, 16.65], [-10.37, 1.03, 17.23], [-12.58, 4.94, 17.56], [-10.26, 2.06, 19.68], [-12.42, 3.8, 19.94], [-10.22, 5.06, 20.63], [-9.94, 1.04, 20.87], [-12.85, 1.18, 21.16], [-10.6, 1.48, 22.34], [-12.23, 1.66, 22.64], [-12.52, 3.22, 22.85], [-10.15, 4.5, 23.67], [-12.65, 0.66, 23.82], [-6.82, 4.13, 50.33], [-5.01, 1.34, 50.0], [-8.63, 1.34, 50.0], [-3.4, 5.53, 48.95], [-3.39, 2.73, 48.95], [-8.62, 4.13, 47.88], [-5.02, 4.13, 47.88], [-6.83, 1.34, 47.3], [-3.4, 4.13, 45.19], [-8.45, 1.33, 44.61], [-5.2, 1.36, 44.61], [-6.83, 5.52, 43.59], [-6.83, 2.73, 43.58], [-5.2, 4.15, 42.56], [-8.45, 4.12, 42.56], [-3.4, 1.34, 41.97], [-6.83, 4.13, 39.86], [-5.03, 1.33, 39.28], [-8.62, 1.36, 39.28], [-3.4, 5.52, 38.26], [-3.4, 2.73, 38.25], [-8.63, 4.15, 37.23], [-5.02, 4.12, 37.23], [-6.83, 1.34, 36.65], [-3.4, 4.13, 34.54], [-8.45, 1.33, 33.95], [-5.2, 1.36, 33.95], [-6.83, 5.52, 32.93], [-6.83, 2.73, 32.92], [-5.2, 4.15, 31.9], [-8.45, 4.12, 31.9], [-3.4, 1.34, 31.32], [-6.79, 4.15, 29.21], [-4.99, 1.33, 28.61], [-8.63, 1.34, 28.69], [-3.39, 5.51, 27.55], [-3.39, 2.72, 27.56], [-8.66, 4.14, 26.59], [-5.04, 4.11, 26.54], [-6.96, 1.43, 26.13], [-13.68, 4.13, 50.33], [-11.87, 1.34, 50.0], [-1.77, 1.34, 50.0], [-10.25, 5.53, 48.95], [-10.25, 2.73, 48.95], [-1.77, 4.13, 47.88], [-11.88, 4.13, 47.88], [-13.68, 1.34, 47.3], [-10.25, 4.13, 45.19], [-1.6, 1.33, 44.61], [-12.05, 1.36, 44.61], [-13.68, 5.52, 43.59], [-13.68, 2.73, 43.58], [-12.05, 4.15, 42.56], [-1.6, 4.12, 42.56], [-10.25, 1.34, 41.97], [-13.68, 4.13, 39.86], [-11.88, 1.33, 39.28], [-1.77, 1.36, 39.28], [-10.25, 5.52, 38.26], [-10.25, 2.73, 38.25], [-1.77, 4.15, 37.23], [-11.88, 4.12, 37.23], [-13.68, 1.34, 36.65], [-10.25, 4.13, 34.54], [-1.6, 1.33, 33.95], [-12.05, 1.36, 33.95], [-13.68, 5.52, 32.93], [-13.68, 2.73, 32.92], [-12.05, 4.15, 31.9], [-1.6, 4.12, 31.9], [-10.25, 1.34, 31.32], [-0.0, 4.15, 29.19], [-11.88, 1.35, 28.66], [-1.79, 1.32, 28.6], [-10.25, 5.53, 27.63], [-10.25, 2.74, 27.63], [-1.76, 4.12, 26.51], [-11.82, 4.13, 26.56], [-13.55, 1.45, 26.08]], "largest_force_eV_per_A": 0.069}, "run_times": ["structure search with the learned potential PET-MAD and D3 (170 atoms): 333 s on 16 vCPUs (AMD EPYC).", "r²SCAN+rVV10 potentials and edges of a bulk crystal in our DFT code, 2 runs (8 to 20 atoms): 9 to 14 s each on 16 vCPUs (AMD EPYC, Intel Xeon).", "HSE06 band edges of a bulk crystal in our DFT code, 2 runs (8 to 20 atoms): 12 s each on 16 vCPUs (AMD EPYC).", "r²SCAN+rVV10 relaxation of a slab in our DFT code, 3 runs (80 to 170 atoms): 66 to 985 s each on 16 vCPUs (AMD EPYC).", "r²SCAN+rVV10 single point of a slab in our DFT code, 3 runs (80 to 170 atoms): 51 to 708 s each on 16 vCPUs (AMD EPYC, Intel Xeon)."]}